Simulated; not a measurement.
{"series": "Reactions with HI in the gas: protolysis, by its H–I, at a precursor's dmap", "what_changes": "the precursor, which may be a fragment of one or the product of its earlier exchanges, and may never have been made", "about": "These values are gathered from the members' own records, and the series may have further members that aren't given here. A pair of members is compared in the methods that have both. The methods disagree on it if two put it in opposite orders, each by more than any stated margin, and it's otherwise too close to tell if one is within that margin. Signs are counted likewise. A percentage is null where the mean size is within the margin. Agreement between methods doesn't show that they're right.", "quantities": [{"quantity": "the reaction's enthalpy at 298 K, in kJ/mol", "methods_and_checks": ["Single points in def2-TZVPD in PySCF, on ωB97X-D3(BJ) structures (or in a few cases ωB97X-V's) that the learned potential OrbMol-v2 proposed, with harmonic thermal terms. Each is one reaction of free molecules in the gas, which was listed by rule, and the pair may react faster in another way. Against measurements on small molecules, ωB97M-V missed three of our five marks. Its reaction enthalpies are off by 7 kJ/mol on average (8%) in 27 cases with no transition metal, which passed, and by 20 (24%) in 14 with one, which missed. Its 16 rates of abstraction are off threefold on average, which passed. Its 12 other rates are off twentyfold, and their changes between like cases by 106%, which missed. The worst are its only two of transition metals: Ti(NMe2)4 with NH3 is ten million times too slow, for no known reason, and Fe(CO)4 with H2, which changes spin, 20,000 times too fast. Its 20 activation energies are off by 7 kJ/mol (42%), which missed. In that order CCSD(T), which lacks that Ti case, is off by 6%, 16%, elevenfold, eightfold and 21%. Four more cases have no calculated rate. Nearly all the rates are of silanes and germanes, and none is of Mo, W, Ru, Rh or Ir, nor of an exchange between centres, a silylation, an addition to an oxo or a transfer of O."], "members": [{"member": "Cu(dmap)2 + HI → Cu(dmap)I + Hdmap (dmap is 1-dimethylamino-2-propoxide, C5H12NO)", "ωB97M-V": -28.5, "PW6B95-D3(BJ)": -36.1, "PBE0-D3(BJ)": -41.6, "r²SCAN-D4": -28.7}, {"member": "Ni(dmap)2 + HI → Ni(dmap)I + Hdmap (dmap is 1-dimethylamino-2-propoxide, C5H12NO) (Ni(dmap)I as a triplet)", "note": "Its own record has doubts.", "ωB97M-V": -17.2, "PW6B95-D3(BJ)": -23.9, "PBE0-D3(BJ)": -37.0, "r²SCAN-D4": -8.3}], "agreement": {"margin": 4.0, "all methods": {"on_each_member's_sign": {"agree": 2, "disagree": 0}, "on_each_pair's_order": {"agree": 1, "disagree": 0}}, "PW6B95-D3(BJ) against ωB97M-V": {"on_each_member's_sign": {"agree": 2, "disagree": 0}, "on_each_pair's_order": {"agree": 1, "disagree": 0}, "mean_difference": -7.15, "mean_absolute_difference_as_percent_of_the_mean_size": 31.3, "mean_absolute_difference_in_changes_between_members_as_percent_of_their_mean_size": 8.0}, "PBE0-D3(BJ) against ωB97M-V": {"on_each_member's_sign": {"agree": 2, "disagree": 0}, "on_each_pair's_order": {"agree": 1, "disagree": 0}, "mean_difference": -16.5, "mean_absolute_difference_as_percent_of_the_mean_size": 72.0, "mean_absolute_difference_in_changes_between_members_as_percent_of_their_mean_size": 59.3}, "r²SCAN-D4 against ωB97M-V": {"on_each_member's_sign": {"agree": 2, "disagree": 0}, "on_each_pair's_order": {"agree": 1, "disagree": 0}, "mean_difference": 4.35, "mean_absolute_difference_as_percent_of_the_mean_size": 19.9, "mean_absolute_difference_in_changes_between_members_as_percent_of_their_mean_size": 80.5}}}]}